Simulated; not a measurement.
{"title": "Diffusion of W through tetragonal Mo₂N, as an interstitial", "series": ["Guests in tetragonal Mo₂N, between the sites", "W in conducting nitrides, between the sites"], "method": "Plane-wave PAW DFT in our DFT code, in a neutral periodic cell of the ideal crystal, of fixed size, at 0 K, with no zero-point energy or spin–orbit coupling. The learned potential PET-OMat-S 1.0 proposed starting structures, and gives none of the values. r²SCAN relaxed them with quicker settings: a 2×2×2 k-mesh, a smearing of 0.2 eV, coarser grids, larger cores for a host's late metals, and plane waves that fade out around 390 eV. r²SCAN's energies are single points at those structures, on a 6×6×6 mesh (interpolated from a coarser one) with that cutoff at 510 eV and a search for lower electronic and magnetic states, and are extrapolated from a smearing of 0.1 eV to none. PBEsol, RPBE and optB86b-vdW gave single points on the coarse mesh, with spin only where r²SCAN has moments and with those structures stretched to each one's own lattice, and take r²SCAN's correction for the mesh. HSE06 did likewise at r²SCAN's lattice, for r²SCAN's lowest form and highest saddle alone, though a hybrid on so coarse a mesh is unreliable in a conductor.", "search": "The potential found 30 forms and tried 147 paths between them. r²SCAN then made 38 relaxations, screened the saddles that could matter by single points, and made 33 climbing-image elastic bands, from bent starts. No saddle's vibrations were calculated. The search lets the guest push out a host atom that stays near, but adds no other defect to the ideal crystal. This is diffusion through the perfect lattice, while in a real film grain boundaries are often much faster.", "definitions": "The migration barrier is the highest saddle of the lowest path found on which the guest can travel without end, over the defect's lowest form. The highest saddle over the guest's own element is the solution energy plus the barrier. The guest comes from body-centred cubic W. A relaxation volume is by how much the defect would swell the crystal at a fixed shape (which the bulk modulus also assumes), and directions are on the conventional cell's three axes.", "known_errors": "Interstitials' barriers in compounds haven't been checked against measurements. In tests, a final mesh 1.6 times as dense moved 9 barriers by 0.01 eV on average (0.4% of their size, and 0.03 eV at most), and 21 vacancies' formation energies by 0.03 eV on average (1.4% of their size, and 0.13 eV at most). Cells of twice the size moved 14 barriers by 0.09 eV on average (3.0% of their size, and 0.39 eV at most), and 12 vacancies' formation energies by 0.07 eV on average (2.3% of their size, and 0.29 eV at most). VASP in our DFT code's place moved 7 barriers by 0.01 eV on average (0.3% of their size, and 0.02 eV at most), and 4 vacancies' formation energies by 0.01 eV on average (0.3% of their size, and 0.02 eV at most). The search can miss a lower path or form. Of 53 routes that a test searched again, twice as hard and with other potentials, 4 ended with a saddle or a resting form over 0.1 eV lower, and 2 with one that much higher, by up to 23% of the barrier. ", "doubts": ["Some of these results are doubtful; see the notes after them."], "host": {"name": "tetragonal Mo₂N", "structure": "β-Mo₂N type, which is rock salt with ordered vacancies on half the nitrogen sites", "space_group": "I4_1/amd (141)", "r²SCAN lattice constants, Å": [4.254, 4.254, 7.929], "r²SCAN bulk modulus, GPa": 318, "supercell": "96 sites, at least 11.63 Å from their images", "formation energy, eV per atom": {"r²SCAN": -0.32, "PBEsol": -0.41, "RPBE": -0.14, "optB86b-vdW": -0.39}, "r²SCAN mean Bader charges, e": {"Mo": 0.79, "N": -1.57}}, "values": {"migration barrier, eV": {"r²SCAN": 0.74, "PBEsol": 0.79, "RPBE": 0.71, "optB86b-vdW": 0.74, "HSE06": 0.8}, "solution energy, eV": {"r²SCAN": 6.97, "PBEsol": 6.98, "RPBE": 6.5, "optB86b-vdW": 6.72}, "highest saddle over the guest's own element, eV": {"r²SCAN": 7.71, "PBEsol": 7.77, "RPBE": 7.21, "optB86b-vdW": 7.46}, "directions": "That barrier is for travel along [0 1 0] or any equivalent.", "migration barrier in all three dimensions (an upper bound), eV": {"r²SCAN": 0.88, "PBEsol": 0.87, "RPBE": 0.78, "optB86b-vdW": 0.83}, "with the guest never resting on a host atom's site": {"lowest such form over the lowest of all, eV": {"r²SCAN": 0.3, "PBEsol": 0.3, "RPBE": 0.29, "optB86b-vdW": 0.29}, "migration barrier from that form, eV": {"r²SCAN": 0.67, "PBEsol": 0.56, "RPBE": 0.5, "optB86b-vdW": 0.54}}, "agreement": "r²SCAN, PBEsol, RPBE and optB86b-vdW put the migration barrier from 0.71 to 0.79 eV, a spread of 11% of r²SCAN's value."}, "rates": {"about": "Each is log₁₀ of a rate in s⁻¹, as ν exp(−E/kT) with that functional's energy. ν is 2.4 THz, the frequency in a sine-shaped well of the limiting hop's r²SCAN height, length and mass. That leaves out the entropy and the number of equivalent hops, which can add two or more decades, and an error of 0.1 eV is 0.75 decades at 400 °C.", "one interstitial's passages over the highest saddle": {"100 °C": {"r²SCAN": 2.4, "PBEsol": 1.7, "RPBE": 2.8, "optB86b-vdW": 2.4}, "400 °C": {"r²SCAN": 6.8, "PBEsol": 6.5, "RPBE": 7.1, "optB86b-vdW": 6.8}, "800 °C": {"r²SCAN": 8.9, "PBEsol": 8.7, "RPBE": 9.0, "optB86b-vdW": 8.9}}}, "the lowest form, in r²SCAN": {"form": "The guest is on a site of Mo, 0.09 Å from its centre. An atom of Mo (2.9 Å from the guest) lies off the sites, 2.19 Å from an atom of N.", "guest's nearest atoms' distances, Å": {"N": [2.09, 2.11, 2.15], "Mo": [2.61]}, "guest's Bader charge, e": 0.87, "guest's Bader volume, Å³": 13.7, "guest's moment, μB": 0.0, "relaxation volume, Å³": 21.5, "atoms around the guest (x y z from it, Å)": "N -0.02 -0.06 2.08; N -2.10 -0.12 0.22; N 2.15 -0.10 0.15; Mo 0.00 2.04 -1.63; Mo 0.06 2.05 1.88; Mo -0.19 -1.73 -2.21; Mo 0.50 -2.80 -0.29; Mo -2.18 0.01 -1.89; Mo 2.12 -0.05 -1.96; Mo -2.14 2.02 0.16; Mo 2.14 2.04 0.21; Mo -0.05 -2.18 2.15; Mo 2.11 -0.04 2.27; Mo -2.14 -0.15 2.30; Mo -2.19 -2.25 0.23; Mo 2.55 -2.10 0.52; N 2.00 -2.20 -1.77; N 2.10 2.06 -1.87"}, "the highest saddle, in r²SCAN": {"on a hop in which": "an atom of Mo moves 1.8 Å and the guest moves 1.21 Å", "guest's nearest atoms' distances, Å": {"N": [2.04, 2.54], "Mo": [2.3, 2.41, 2.52]}, "guest's Bader charge, e": 0.43, "guest's Bader volume, Å³": 14.5, "guest's moment, μB": 0.0, "relaxation volume, Å³": 23.4, "atoms around the guest (x y z from it, Å)": "N 1.83 -0.47 -0.78; Mo -0.93 -1.71 -1.21; Mo -0.52 1.96 1.31; Mo 2.00 -0.57 1.43; N 1.66 1.58 1.09; Mo 1.83 1.66 -1.06; Mo -2.61 -0.53 1.15; N -2.71 -0.61 -0.95; Mo -0.35 -2.68 1.24; Mo -0.40 1.52 -2.60; Mo -2.49 1.52 -0.90; Mo -0.35 -0.49 3.00; N -0.40 -0.60 -2.99; N -2.58 1.64 1.18; Mo 1.85 -2.64 -0.97; N 1.79 -2.65 1.13; Mo 1.74 -0.52 -2.91"}, "path": {"about": "Energies here are r²SCAN's with the quicker settings, over form A, which is the lowest with the final ones. These hops can be repeated without end, and each round advances the guest by 2.13 Å along [0 1 0] on average.", "forms": {"A": {"energy, eV": 0.0, "form": "The guest is on a site of Mo, 0.09 Å from its centre. An atom of Mo (2.9 Å from the guest) lies off the sites, 2.19 Å from an atom of N."}, "B": {"energy, eV": 0.1, "form": "The guest is on a site of Mo, 0.09 Å from its centre. Empty or shared site: Mo (3.8 Å from the guest). An atom of Mo (2.7 Å from the guest) lies off the sites, 2.16 Å from an atom of N. An atom of Mo (4.4 Å from the guest) lies off the sites, 2.04 Å from an atom of N."}, "C": {"energy, eV": 0.01, "form": "The guest is on a site of Mo, 0.05 Å from its centre. An atom of Mo (2.8 Å from the guest) lies off the sites, 2.19 Å from an atom of N."}, "D": {"energy, eV": 0.07, "form": "The guest is on a site of Mo, 0.15 Å from its centre. An atom of Mo (4.7 Å from the guest) lies off the sites, 2.19 Å from an atom of N."}, "E": {"energy, eV": 0.27, "form": "The guest is on a site of Mo, 0.49 Å from its centre. Empty or shared site: Mo (3.4 Å from the guest). An atom of Mo (2.4 Å from the guest) lies off the sites, 2.2 Å from an atom of N. An atom of Mo (3.9 Å from the guest) lies off the sites, 2.04 Å from an atom of N."}, "F": {"energy, eV": 0.55, "form": "The guest lies off the sites, 1.26 Å from the nearest. Empty or shared site: Mo (1.3 Å from the guest). An atom of Mo (2.3 Å from the guest) lies off the sites, 2.01 Å from an atom of N."}, "G": {"energy, eV": 0.03, "form": "The guest is on a site of Mo, 0.05 Å from its centre. An atom of Mo (2.9 Å from the guest) lies off the sites, 2.19 Å from an atom of N."}}, "hops": [{"from": "A", "to": "B", "in which": "an atom of Mo moves 1.3 Å and an atom of Mo moves 1.27 Å", "top, eV": 0.36}, {"from": "B", "to": "B", "in which": "an atom of Mo moves 0.98 Å", "top, eV": 0.47}, {"from": "B", "to": "A", "in which": "an atom of Mo moves 1.3 Å and an atom of Mo moves 1.27 Å", "top, eV": 0.36}, {"from": "A", "to": "C", "in which": "an atom of Mo moves 0.79 Å", "top, eV": 0.39}, {"from": "C", "to": "D", "in which": "an atom of Mo moves 1.26 Å and an atom of Mo moves 1.25 Å", "top, eV": 0.46}, {"from": "D", "to": "E", "in which": "an atom of Mo moves 1.14 Å and an atom of Mo moves 1.13 Å", "top, eV": 0.68}, {"from": "E", "to": "F", "in which": "an atom of Mo moves 0.93 Å and the guest moves 0.83 Å", "top, eV": 0.72}, {"from": "F", "to": "G", "in which": "an atom of Mo moves 1.8 Å and the guest moves 1.21 Å", "top, eV": 0.72}, {"from": "G", "to": "F", "in which": "an atom of Mo moves 2.25 Å, the guest moves 1.7 Å and an atom of Mo moves 1.14 Å", "top, eV": 0.72}, {"from": "F", "to": "E", "in which": "an atom of Mo moves 0.93 Å and the guest moves 0.83 Å", "top, eV": 0.72}, {"from": "E", "to": "D", "in which": "an atom of Mo moves 1.14 Å and an atom of Mo moves 1.13 Å", "top, eV": 0.68}, {"from": "D", "to": "C", "in which": "an atom of Mo moves 1.26 Å and an atom of Mo moves 1.25 Å", "top, eV": 0.46}, {"from": "C", "to": "A", "in which": "an atom of Mo moves 0.79 Å", "top, eV": 0.39}]}, "notes_on_the_results": {"doubts": ["With the quicker settings the perfect supercell distorts by itself, and gains 0.18 eV. Its defects may distort it differently, so their energies are uncertain by about that much.", "In r²SCAN this ideal crystal would gain by forming vacancies at any chemical potentials, so a real one probably differs from it, and nothing is given for an equilibrium.", "The search stopped with hops still untried that might give a lower path."]}, "run_times": ["r²SCAN relaxation of the perfect supercell, in our DFT code (96 atoms): 57 s on 16 vCPUs (AMD EPYC).", "r²SCAN single points at the full cutoff, on the fine mesh with a search for lower electronic states, and on the coarse mesh, in our DFT code, 9 runs (96 to 97 atoms): 766 to 1,353 s each on 16 vCPUs (AMD EPYC).", "single points in PBEsol, RPBE, optB86b-vdW, in our DFT code, 2 runs (96 to 97 atoms): 130 to 1,682 s each on 8 vCPUs (AMD EPYC).", "relaxations of a reference crystal or molecule in each functional, in our DFT code, 8 runs (1 to 6 atoms): 6 to 93 s each on 8 vCPUs (AMD EPYC).", "a search for forms and paths with the learned potential PET-OMat-S 1.0, which only proposes structures (97 atoms): 1,728 s on 8 vCPUs (AMD EPYC).", "a stretch of the search for the lowest path, which is many r²SCAN relaxations and elastic bands, in our DFT code, 7 runs (97 atoms): 5 to 3,331 s each on 16 vCPUs (AMD EPYC).", "single points in HSE06, in our DFT code (97 atoms): 38 s on one H200."]}